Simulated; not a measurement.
{"formula": "CsPo2O6", "space_group": "Fd-3m", "property": "plasma frequency and Fermi velocity", "method": {"name": "r²SCAN", "program": "The DFT code and BoltzTraP2 26.3.1", "known_error": "In our tests on 28 metals, its plasma frequencies missed the measured ones by 13% in the median and were mostly too high, most of all in the magnets Fe and FeSn, at 1.7 and 2.6 times the measured."}, "notes": ["BoltzTraP2 interpolated the bands from 1059 irreducible k-points. The sums over the Fermi surface are at 300 K, without spin–orbit coupling. The plasma frequency is Drude's, unscreened. All electrons are taken to have one mean free path λ, which isn't calculated. Correlations that make electrons heavier are left out.", "The remaining notes are on the crystal's structure and ground state.", "Nearly all the compounds of Po from which the hull is built are copies of like elements' compounds, so a missing competing phase is likelier than usual."], "caution": "Some of these results are doubtful; see the notes after them.", "values": {"plasma_frequency_eV": 1.31, "rms_fermi_velocity_1e5_m_per_s": 5.06, "resistivity_times_mean_free_path_1e-16_ohm_m2": 153}, "structure": {"origin_choice": 2, "cell": {"a": 10.929}, "sites": [["Cs", "8a", 0.125, 0.125, 0.125], ["Po", "16d", 0.5, 0.5, 0.5], ["O", "48f", 0.4301, 0.125, 0.125]], "relaxed_in": "r²SCAN", "starting_structure": "a guess, made by putting other elements into another crystal's structure, with its cell estimated from like compounds, by learned potentials and a fit to DFT's volumes"}, "ground_state": {"method": "r²SCAN", "program": "dft", "energy_above_hull_meV_per_atom": 31, "magnetic_order": "none"}, "notes_on_the_results": {"notes": ["On their own k-mesh, these sums have 0.046 states per eV and atom at the Fermi level.", "In this method it has few carriers, whose number rests on a slight overlap of the bands, so these figures are only rough.", "The remaining notes are on the crystal's structure and ground state.", "The crystal's relaxation began in space group R-3m with 18 atoms in the primitive cell, and ended within 0.03 Å of the higher symmetry of space group Fd-3m.", "The ground state's bands, in r²SCAN, touch or overlap only slightly, and that functional can close a real gap."]}, "run_times": {"this_property": ["r²SCAN single point with band energies (18 atoms, 4×4×4 k-mesh, bands at 16 k-points): 9 s on 4 vCPUs (AMD EPYC).", "r²SCAN single point with band energies, 10 runs (18 atoms, 4×4×4 k-mesh): from 12 s (bands at 35 k-points) to 2.7 min (bands at 1,059 k-points) on 16 vCPUs (Intel Xeon), summing to 10 min.", "BoltzTraP2, band interpolation and Boltzmann transport, 6 runs (18 atoms, 2 bands): from 1 s (16 irreducible k-points) to 10 s (1,059 irreducible k-points) on 4 vCPUs (AMD EPYC), summing to 19 s.", "Together these used 2.7 vCPU-hours."]}}